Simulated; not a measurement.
{"series": "Guests in Ta₂C, on the C site", "what_changes": "the guest", "about": "These values are gathered from the members' own records, and the series may have further members that aren't given here. A pair of members is compared in the methods that have both. The methods disagree on it if two put it in opposite orders, each by more than any stated margin, and it's otherwise too close to tell if one is within that margin. Signs are counted likewise. A percentage is null where the mean size is within the margin. Agreement between methods doesn't show that they're right.", "quantities": [{"quantity": "the solution energy from the guest's element, with the replaced atom going to its own pure element, in eV", "methods_and_checks": ["Calculated in the DFT code at 0 K, at r²SCAN's structures, which began from a learned potential's search. The other methods are single points. These solution energies haven't been checked against measurements."], "members": [{"member": "Be", "r²SCAN": 3.42, "PBEsol": 3.54, "RPBE": 3.3, "optB86b-vdW": 3.43}, {"member": "Al", "r²SCAN": 6.71, "PBEsol": 6.57, "RPBE": 6.4, "optB86b-vdW": 6.42}, {"member": "Si", "r²SCAN": 4.22, "PBEsol": 3.98, "RPBE": 3.97, "optB86b-vdW": 4.04}, {"member": "Fe", "r²SCAN": 7.1, "PBEsol": 6.34, "RPBE": 6.38, "optB86b-vdW": 6.26}, {"member": "Co", "r²SCAN": 6.08, "PBEsol": 5.7, "RPBE": 5.67, "optB86b-vdW": 5.61}, {"member": "Ni", "r²SCAN": 5.44, "PBEsol": 5.31, "RPBE": 5.25, "optB86b-vdW": 5.21}, {"member": "Cu", "r²SCAN": 5.99, "PBEsol": 5.87, "RPBE": 5.84, "optB86b-vdW": 5.79}, {"member": "Zn", "r²SCAN": 6.21, "PBEsol": 6.07, "RPBE": 6.12, "optB86b-vdW": 6.01}, {"member": "Ga", "r²SCAN": 5.71, "PBEsol": 5.58, "RPBE": 5.66, "optB86b-vdW": 5.57}, {"member": "Ge", "r²SCAN": 5.13, "PBEsol": 4.87, "RPBE": 4.99, "optB86b-vdW": 4.91}, {"member": "Ru", "r²SCAN": 7.21, "PBEsol": 7.06, "RPBE": 6.78, "optB86b-vdW": 6.96}, {"member": "Rh", "r²SCAN": 6.47, "PBEsol": 6.32, "RPBE": 6.08, "optB86b-vdW": 6.25}, {"member": "Pd", "r²SCAN": 7.13, "PBEsol": 6.76, "RPBE": 6.68, "optB86b-vdW": 6.76}, {"member": "Ag", "r²SCAN": 9.24, "PBEsol": 8.8, "RPBE": 8.82, "optB86b-vdW": 8.71}, {"member": "Cd", "r²SCAN": 9.83, "PBEsol": 9.33, "RPBE": 9.48, "optB86b-vdW": 9.26}, {"member": "In", "r²SCAN": 9.97, "PBEsol": 9.5, "RPBE": 9.69, "optB86b-vdW": 9.47}, {"member": "Sn", "r²SCAN": 9.6, "PBEsol": 9.16, "RPBE": 9.23, "optB86b-vdW": 9.13}, {"member": "Sb", "r²SCAN": 9.15, "PBEsol": 8.62, "RPBE": 8.72, "optB86b-vdW": 8.65}, {"member": "Os", "r²SCAN": 7.82, "PBEsol": 7.65, "RPBE": 7.33, "optB86b-vdW": 7.51}, {"member": "Ir", "r²SCAN": 6.67, "PBEsol": 6.57, "RPBE": 6.25, "optB86b-vdW": 6.45}, {"member": "Pt", "r²SCAN": 6.61, "PBEsol": 6.37, "RPBE": 6.18, "optB86b-vdW": 6.32}, {"member": "Au", "r²SCAN": 8.43, "PBEsol": 7.94, "RPBE": 7.92, "optB86b-vdW": 7.95}, {"member": "Bi", "r²SCAN": 11.39, "PBEsol": 10.74, "RPBE": 10.92, "optB86b-vdW": 10.76}], "agreement": {"margin": 0.05, "PBEsol against r²SCAN": {"on_each_member's_sign": {"agree": 23, "disagree": 0}, "on_each_pair's_order": {"agree": 245, "disagree": 3, "too_close_to_tell": 5}, "mean_difference": -0.299, "mean_absolute_difference_as_percent_of_the_mean_size": 4.3, "mean_absolute_difference_in_changes_between_members_as_percent_of_their_mean_size": 10.5}, "RPBE against r²SCAN": {"on_each_member's_sign": {"agree": 23, "disagree": 0}, "on_each_pair's_order": {"agree": 247, "disagree": 1, "too_close_to_tell": 5}, "mean_difference": -0.342, "mean_absolute_difference_as_percent_of_the_mean_size": 4.8, "mean_absolute_difference_in_changes_between_members_as_percent_of_their_mean_size": 8.1}, "optB86b-vdW against r²SCAN": {"on_each_member's_sign": {"agree": 23, "disagree": 0}, "on_each_pair's_order": {"agree": 245, "disagree": 4, "too_close_to_tell": 4}, "mean_difference": -0.352, "mean_absolute_difference_as_percent_of_the_mean_size": 4.9, "mean_absolute_difference_in_changes_between_members_as_percent_of_their_mean_size": 9.6}}}]}